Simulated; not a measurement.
{"reaction": "Ir(MeCp) + NH3 → IrH(MeCp)(NH2)", "what": "Oxidative addition in the gas: the metal inserts into the N–H bond of NH3.", "abbreviations": {"MeCp": "methylcyclopentadienyl, C6H7"}, "about": "One reaction of two uncharged molecules in the gas. The first is a precursor for atomic layer or chemical vapour deposition, a fragment of one or the product of its earlier exchanges, and the other a co-reactant, etchant, by-product or radical that it may meet. Such reactions run where doses overlap, and are only analogues of those on a surface. The reaction was listed by rule, so the same pair may react faster in another way, and its molecules may never have been made. Each is taken as a monomer, though some, such as BH3 and many of Al's, dimerise. Formulas show which atoms are joined, and no multiple bonds.", "method": {"program": "PySCF 2.15.1, in Gaussian basis sets with density fitting. Elements beyond Kr have scalar-relativistic core potentials, and lighter ones no relativity.", "search": "The learned potential OrbMol-v2 searched each molecule's shapes, conformers and spins. It sought the path from random guesses with the bonds half made, and by drawing the free molecules together, and followed each saddle down on both sides. Isomers of one complex are taken to interconvert freely.", "structures": "The lowest few forms of each molecule and the lowest path's saddles were relaxed in ωB97X-D3(BJ), in def2-TZVP with def2-SVP on C and H. So were that path's intermediates, and the reactants' complex and the deepest one where the potential binds them by over 34 kJ/mol, in one whole spin. That functional also gave the harmonic vibrations (by finite differences), the dipoles, the Mayer bond orders and the Hirshfeld charges, whose free atoms are spherical, spin-restricted Hartree–Fock ones.", "energies": "Single points on those structures in def2-TZVPD, with no counterpoise correction. ωB97M-V is the main method, and each molecule has the spin that is lowest in it. Open shells are unrestricted, and so is a singlet saddle, pair's complex or molecule with a partly filled d shell, where ωB97X-D3(BJ) finds that lower. Those states were tested for stability only in that functional, from which the others start. The d⁰ molecules of Cr, Ru and Os were tested too, unless a doubt says otherwise, but are taken as open shells only where all four functionals prefer that by 8 kJ/mol or more, since exact exchange favours it. Other singlet molecules are restricted and untested. r²SCAN has no exact exchange, and usually puts barriers too low. Spin–orbit coupling is left out, but for the levels of free O, OH and halogen atoms, which are from separate first-order PBE0 runs in our DFT code.", "CCSD(T)": "On restricted Hartree–Fock orbitals with a frozen core, in def2-TZVPP, plus MP2's change on going to def2-QZVPP. It isn't extrapolated to a complete basis. Transition metals' outer s and p shells, and the d shells of Ga to Br and In to I, are correlated in these valence bases with no counterpoise correction, which overbinds their saddles and complexes (by up to 26 kJ/mol, or 39%, in a few tests in MP2).", "thermal_terms": "Ideal gases at 1 bar, of rigid rotors with unscaled harmonic vibrations, each in one conformer. The entropy of modes under about 100 cm⁻¹ is damped by Grimme's formula. All the methods share these terms.", "rates": "Transition-state theory from the free reactants over each saddle, with Eckart's tunnelling. That is in series with their meeting, as hard spheres 5 Å across, and with the products' parting, by detailed balance with such a meeting (or for a single product, with its falling apart at kT/h). They're forward rates, in the limit of high pressure, with any complex in a steady state. An error of 10 kJ/mol changes one eightfold at 300 °C. The shared entropies' error can be tenfold too, and isn't in the spread."}, "known_errors": ["Against measurements on small molecules, ωB97M-V missed three of our five marks. Its reaction enthalpies are off by 7 kJ/mol on average (8%) in 27 cases with no transition metal, which passed, and by 20 (24%) in 14 with one, which missed. Its 16 rates of abstraction are off threefold on average, which passed. Its 12 other rates are off twentyfold, and their changes between like cases by 106%, which missed. The worst are its only two of transition metals: Ti(NMe2)4 with NH3 is ten million times too slow, for no known reason, and Fe(CO)4 with H2, which changes spin, 20,000 times too fast. Its 20 activation energies are off by 7 kJ/mol (42%), which missed. In that order CCSD(T), which lacks that Ti case, is off by 6%, 16%, elevenfold, eightfold and 21%. Four more cases have no calculated rate. Nearly all the rates are of silanes and germanes, and none is of Mo, W, Ru, Rh or Ir, nor of an exchange between centres, a silylation, an addition to an oxo or a transfer of O.", "In 47 random cases with a rate, most of them small, a separate search from other random starts gave one over ten times higher in 1 (2%), by 300,000 times, and over ten times lower in 2.", "DFT refines only the potential's lowest saddle for a stage, unless that fails. "], "molecules": {"Ir(MeCp)": {"spin": "triplet", "other_spins_over_it_kJ_mol": {"singlet": {"ωB97M-V": 32.2, "PW6B95-D3(BJ)": 19.5, "PBE0-D3(BJ)": 25.1, "r²SCAN-D4": 26.0}}, "charges_e": ["Ir +0.03"], "dipole_D": 0.5, "symmetry_number": 1}, "NH3": {"spin": "singlet", "reacting_bonds": ["N–H 1.01 Å, order 1.00"], "charges_e": ["N -0.33"], "dipole_D": 1.7, "symmetry_number": 3}, "IrH(MeCp)(NH2)": {"spin": "singlet", "reacting_bonds": ["Ir–N 1.90 Å, order 1.21", "Ir–H 1.60 Å, order 0.94"], "charges_e": ["Ir +0.10"], "dipole_D": 2.39, "symmetry_number": 1}}, "the_parted_bond_in_the_product": "N–H 2.34 Å, order 0.00", "reaction_enthalpy_at_298_K_kJ_mol": {"ωB97M-V": -292.4, "PW6B95-D3(BJ)": -293.2, "PBE0-D3(BJ)": -297.1, "r²SCAN-D4": -305.1, "CCSD(T)": -315.6, "range": "23.2 kJ/mol, 8% of their mean size", "signs": "agree"}, "of_which_zero_point_kJ_mol": 7.9, "reaction_entropy_at_298_K_J_mol_K": -170.5, "ωB97M-V_reaction_free_energy_at_1_bar_kJ_mol": {"100 °C": -228.7, "200 °C": -211.5, "300 °C": -194.4, "400 °C": -177.6}, "paths": [{"whole_spin": "singlet", "tries": 88, "path": "The lowest found. A lower one may exist.", "stages": [{"saddle_between": "the reactants' complex and the product, by descents on the potential, whose saddle is like this one", "imaginary_mode_cm-1": "1272i", "enthalpy_over_the_free_reactants_at_298_K_kJ_mol": {"ωB97M-V": -69.9, "PW6B95-D3(BJ)": -76.1, "PBE0-D3(BJ)": -81.4, "r²SCAN-D4": -86.3, "CCSD(T)": -94.5, "range": "24.6 kJ/mol, 30% of their mean size", "signs": "agree"}, "of_which_zero_point_kJ_mol": -0.3, "entropy_at_298_K_J_mol_K": -163.5, "parting": ["N–H 1.30 Å, order 0.46"], "forming": ["Ir–N 2.01 Å, order 0.66", "Ir–H 1.71 Å, order 0.56"], "charge_on_the_first_reactants_atoms_e": -0.06, "structure_Å": "Ir 0.00 0.00 0.00; C 1.21 2.15 2.80; H 1.58 3.14 2.50; H 0.90 2.20 3.86; H 2.04 1.43 2.75; C 0.07 1.71 1.94; C -0.52 2.37 0.89; H -0.22 3.35 0.50; C -1.53 1.49 0.28; H -2.21 1.79 -0.52; C -1.73 0.36 1.13; H -2.55 -0.36 1.12; C -0.56 0.36 1.99; H -0.37 -0.36 2.78; N 1.65 -1.02 -0.54; H 1.74 -1.67 -1.31; H 2.51 -0.96 -0.01; H 0.60 -1.60 -0.05"}]}, {"whole_spin": "triplet", "tries": 176, "path": "The lowest found. A lower one may exist.", "stages": [{"saddle_between": "the reactants' complex and the product, by descents on the potential, whose saddle is like this one", "imaginary_mode_cm-1": "1318i", "enthalpy_over_the_free_reactants_at_298_K_kJ_mol": {"ωB97M-V": -67.1, "PW6B95-D3(BJ)": -68.8, "PBE0-D3(BJ)": -78.6, "r²SCAN-D4": -88.8, "range": "21.7 kJ/mol, 29% of their mean size", "signs": "agree"}, "of_which_zero_point_kJ_mol": -3.6, "entropy_at_298_K_J_mol_K": -150.0, "parting": ["N–H 1.40 Å, order 0.41"], "forming": ["Ir–N 2.02 Å, order 0.72", "Ir–H 1.69 Å, order 0.59"], "charge_on_the_first_reactants_atoms_e": -0.06, "spin_on_them": 1.62, "structure_Å": "Ir 0.00 0.00 0.00; C -2.55 2.07 0.77; H -3.58 2.35 0.48; H -1.94 2.98 0.79; H -2.59 1.65 1.79; C -1.99 1.07 -0.20; C -2.15 -0.36 -0.12; H -2.71 -0.90 0.65; C -1.53 -0.94 -1.28; H -1.52 -2.00 -1.53; C -0.98 0.12 -2.06; H -0.43 0.01 -2.99; C -1.27 1.35 -1.39; H -0.97 2.35 -1.73; N 1.82 0.58 0.67; H 0.64 0.60 1.44; H 2.42 -0.04 1.19; H 2.15 1.54 0.69"}], "lowest_complexes_found": [{"what": "the reactants' complex", "enthalpy_over_the_free_reactants_at_298_K_kJ_mol": {"ωB97M-V": -155.9, "PW6B95-D3(BJ)": -149.0, "PBE0-D3(BJ)": -156.9, "r²SCAN-D4": -155.8, "range": "7.9 kJ/mol, 5% of their mean size", "signs": "agree"}, "entropy_at_298_K_J_mol_K": -139.6, "parting": ["N–H 1.02 Å, order 0.97"], "forming": ["Ir–N 2.14 Å, order 0.52", "Ir–H 2.67 Å, order 0.00"], "charge_on_the_first_reactants_atoms_e": -0.27, "spin_on_them": 1.92}]}], "rates": {"whole_spin": "triplet", "°C": [100, 200, 300, 400], "log10_rate_constant_cm3_per_molecule_and_s": {"ωB97M-V": [-9.3, -9.2, -9.2, -9.2], "PW6B95-D3(BJ)": [-9.3, -9.2, -9.2, -9.2], "PBE0-D3(BJ)": [-9.3, -9.2, -9.2, -9.1], "r²SCAN-D4": [-9.3, -9.2, -9.2, -9.1], "range": [0.0, 0.0, 0.0, 0.1]}, "ωB97M-V_log10_chance_per_collision": [0.0, 0.0, 0.0, -0.1], "ωB97M-V_limited_at_300_°C_by": "the reactants' meeting, so this is only a ceiling, and the need to line up can make the real rate far lower", "ωB97M-V_tunnelling_factor_at_the_highest_saddle": [1.0, 1.0, 1.0, 1.0]}, "doubts": ["A single product has to lose its energy in collisions, so at a reactor's low pressure the rate can be far lower, or the product may fall apart in another way.", "An open 5d shell has strong spin–orbit coupling, which is left out, and can move these energies by tens of kJ/mol.", "Some of these results are doubtful; see the notes after them."], "notes_on_the_results": {"doubts": ["The rate is the triplet path's, which the products in their lowest spins can reach only by a change of spin. That crossing wasn't calculated, and can make it far slower, unless they can first form in that spin at little cost.", "Its highest saddle lies below the free reactants in electronic energy, where transition-state theory overstates the rate. No barrier was sought on the way into the complex before it."]}, "run_times": ["search over shapes, conformers and spins, with the learned potential OrbMol-v2, 3 runs (4 to 18 atoms): 12 to 120 s each on 4 vCPUs (AMD EPYC).", "ωB97X-D3(BJ) relaxations and vibrations, and single points in four functionals, in PySCF, 2 runs (14 to 18 atoms): 1,729 to 3,401 s each on 8 vCPUs (AMD EPYC).", "ωB97X-D3(BJ) relaxations and vibrations, and single points in four functionals, in PySCF (4 atoms): 16 s on 4 vCPUs (AMD EPYC).", "search for a reaction's path, with the learned potential OrbMol-v2, 3 runs (18 atoms): 240 to 565 s each on 16 vCPUs (AMD EPYC, Intel Xeon).", "ωB97X-D3(BJ) saddle search and vibrations, and single points in four functionals, in PySCF, 2 runs (18 atoms): 1,038 to 1,346 s each on 8 vCPUs (AMD EPYC).", "CCSD(T) in a triple-zeta basis, and MP2 in that and a quadruple-zeta one, in PySCF, 3 runs (14 to 18 atoms): 3,622 to 14,783 s each on 32 vCPUs (AMD EPYC).", "ωB97X-D3(BJ) relaxation of a complex, its vibrations, and single points in four functionals, in PySCF (18 atoms): 1,037 s on 8 vCPUs (AMD EPYC).", "CCSD(T) in a triple-zeta basis, and MP2 in that and a quadruple-zeta one, in PySCF (4 atoms): 8 s on 4 vCPUs (AMD EPYC)."]}